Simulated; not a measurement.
{"formula": "MnAs2S4", "space_group": "C2/m", "property": "effective masses", "method": {"name": "r²SCAN+rVV10 without spin–orbit coupling or phonons, as the bare bands' conductivity masses, averaged over each edge's carriers at 300 K", "program": "The DFT code and BoltzTraP2 26.3.1", "known_error": "We have no test on magnets, whose masses depend strongly on the functional."}, "notes": ["A carrier's mass is the harmonic mean over directions.", "The distance to the next band is the least at one k-point, among the states within 0.1 eV of the edge.", "The moments are held in their order, which a real crystal may have lost at 300 K. Another order, even of nearly the same energy, can halve or double a heavy mass.", "The remaining notes are on the crystal's structure and ground state.", "Without a U, the gap in r²SCAN+rVV10 of a compound with moments on an open d shell can be several times too narrow.", "r²SCAN+rVV10 can choose the wrong magnetic order, or give one to a crystal that really has none."], "caution": "Some of these results are doubtful; see the notes after them.", "values": {"electron_mass_mₑ": 0.45, "electron_masses_by_direction_mₑ": {"along b": 0.17, "at 7° from a": 1.8, "at 7° from the normal to the ab plane": 12}, "electron_density_of_states_mass_mₑ": 1.1, "effective_density_of_conduction_states_at_300_K_per_cm3": 3.1e+19, "distance_to_the_next_conduction_band_of_its_spin_eV": 0.03, "hole_mass_mₑ": 2.4, "hole_masses_by_direction_mₑ": {"along b": 1.1, "along a": 2.9, "normal to the ab plane": 24}, "hole_density_of_states_mass_mₑ": 4.4, "effective_density_of_valence_states_at_300_K_per_cm3": 2.3e+20, "distance_to_the_next_valence_band_of_its_spin_eV": 0.0}, "structure": {"cell": {"a": 12.737, "b": 3.573, "c": 14.489, "beta": 115.61}, "sites": [["Mn", "2a", 0, 0, 0], ["Mn", "2c", 0, 0, 0.5], ["As", "4i", 0.2435, 0, 0.3805], ["As", "4i", 0.3643, 0, 0.1247], ["S", "4i", 0.0043, 0, 0.1768], ["S", "4i", 0.1746, 0, 0.6783], ["S", "4i", 0.3426, 0, 0.9613], ["S", "4i", 0.3866, 0, 0.5433]], "relaxed_in": "r²SCAN+rVV10", "starting_structure": "a guess, made by putting other elements into a known structure and scaling its cell"}, "ground_state": {"method": "r²SCAN+rVV10", "program": "dft", "energy_above_hull_meV_per_atom": 30, "magnetic_order": "antiferromagnetic"}, "notes_on_the_results": {"notes": ["HSE06 puts a band edge in another valley, so the masses may differ from these.", "The gap of these bands, 0.89 eV, is well under HSE06's, 1.59, so a light band's mass is probably too light.", "The magnetic cell is twice as large as the crystal's primitive cell. That folds the bands, so the next band can be the same one, brought from another wavevector."]}, "run_times": {"this_property": ["r²SCAN+rVV10 single point with band energies, 7 runs (28 atoms, 72 k-points, spin-polarised): from 20 s (bands at 1 k-point) to 3.1 min (bands at 320 k-points) on 16 vCPUs (AMD EPYC), summing to 14 min.", "BoltzTraP2, band interpolation and Boltzmann transport (28 atoms, 16 bands, 685 irreducible k-points): 18 s on 4 vCPUs (AMD EPYC).", "Together these used 3.7 vCPU-hours."]}}